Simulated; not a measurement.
{"title": "In (adatom) + Ga (top layer) → In (top layer) + Ga (adatom), on GaN(11-20)", "sort": "incorporation of an adatom", "process": "epitaxy on GaN from the vapour, or its doping, pretreatment or contamination", "equation": "In (adatom) + Ga (top layer) → In (top layer) + Ga (adatom)", "surface": "GaN(11-20): the unreconstructed a-plane. It is clean.", "series": [{"series": "incorporation of an adatom, as the face changes (dopant: In; its sublattice: cation sites; crystal: GaN; cover: none)", "what_changes": "the face", "here": "(11-20)"}, {"series": "incorporation of an adatom, as the dopant changes (its sublattice: cation sites; crystal: GaN; face: (11-20); cover: none)", "what_changes": "the dopant", "here": "In"}, {"series": "incorporation of an adatom, as the crystal changes (dopant: In; its sublattice: cation sites; face: (11-20); cover: none)", "what_changes": "the crystal", "here": "GaN"}], "method": {"slab": "The slab has 5 atomic layers, and was built at the bulk's r²SCAN+rVV10 lattice constants. Its lowest layer is held, as is the underside's ending of H. The top's reconstruction and cover were chosen, and weren't tested against others. For this record DFT relaxed all but the 32 held atoms of the slab's 97 (Ga₄₀InN₄₀H₁₆), in a periodic cell of 11.01 by 10.35 Å at 90° (1.14 nm²) that is 22.5 Å high.", "dft": "Plane-wave PAW DFT in our DFT code, with a cutoff of 510 eV (around which the plane waves fade out), a 2×2 mesh of k-points shifted from Γ by 0.5 and 0.5 of a step, Gaussian smearing of 0.02 eV and a dipole correction. Structures were converged on r²SCAN+rVV10's own forces, to 0.03 eV/Å unless a doubt says otherwise, by our optimiser, in which a learned potential only chooses the next point. Each energy is then a single point with a search for lower electronic states, magnetic ones included. The values in HSE06-D3(BJ), rev-vdW-DF2 and RPBE are such single points on r²SCAN+rVV10's structures, and not those methods' own minima or saddles. RPBE has no dispersion term, so can put a state that dispersion binds, as it does a large adsorbed molecule, far too high.", "search": "Where a state's sites or forms were searched, that was done with the potential PET-MAD (PET-MAD-S 1.6, learned from r²SCAN without spin), with D3(BJ) added. DFT relaxed the lowest few, and its lowest is given, passing over any that were seen to have split or swapped atoms. A lower form may exist."}, "known_errors": ["This sort of energy hasn't been checked against measurements.", "On our structures, mostly of non-metals, VASP's single points repeated 133 of r²SCAN+rVV10's barriers to 0.008 eV on average (1% of their mean size), and 159 reaction energies to 0.012 eV (1%). A finer k-mesh moved such values by under 0.01 eV on average (under 1%), and by 0.17 eV at most.", "Energies are electronic ones, extrapolated to no smearing, with no zero-point, thermal or entropy terms and no spin–orbit coupling. They hold for this slab and coverage, and the slab's size wasn't varied for this case."], "doubts": ["Some of these results are doubtful; see the notes after them."], "values": [{"quantity": "incorporation energy", "definition": "The change in energy as an adatom of In and one Ga atom of the top layer swap roles, which is negative where that is favoured. Each adatom is in the lowest place that was found near the site, other than those in which it enters the lattice, which can be lower. No path between the two was calculated.", "eV": {"r²SCAN+rVV10": 1.09, "HSE06-D3(BJ)": 1.12, "rev-vdW-DF2": 1.03, "RPBE": 1.05}, "agreement": "The slab's 3 methods with dispersion agree on the sign, and span 0.09 eV, or 8% of r²SCAN+rVV10's value. RPBE, without dispersion, has the same sign as r²SCAN+rVV10."}], "states": {"about": "All of these are r²SCAN+rVV10's, unless a key names another method. An atom's number is its place in the cell, and a bonded neighbour is any atom within about 1.3 times the sum of the covalent radii, which at a saddle can be a mere contact. Atoms' moments are Hirshfeld's. A slab's gap and edges are those of the whole thin slab at its k-points, surface states and underside included, so they aren't the material's own. Those points omit Γ, so they can overstate even the slab's gap, and serve only to compare states. The dipole is the whole cell's, and is positive where its positive end is on top.", "each": [{"state": "In as an adatom", "formula": "Ga₄₀InN₄₀H₁₆", "forms_relaxed_by_dft": 1, "bonded_neighbours_Å": {"In97": "N12 2.46, Ga2 2.86, Ga14 2.91, Ga30 3.23", "Ga10": "N7 1.85, N12 1.87, N24 1.90"}, "bader_charges_e": {"In97": 0.45, "Ga10": 1.57}, "moments_muB": {"cell": 1.0, "In97": 0.32, "Ga2": 0.18, "Ga14": 0.16}, "gap_eV": {"r²SCAN+rVV10": 0.99, "HSE06-D3(BJ)": 1.36}, "band_edges_from_the_vacuum_eV": {"r²SCAN+rVV10": {"highest_filled": -4.68, "lowest_empty": -3.69}, "HSE06-D3(BJ)": {"highest_filled": -4.74, "lowest_empty": -3.39}}, "dipole_e_Å": 0.21, "positions_Å": "Ga2 6.33 10.46 13.65; N7 4.59 4.56 13.65; Ga10 6.26 5.31 13.44; N12 6.47 7.15 13.66; Ga14 10.22 7.84 13.56; N24 7.34 4.56 12.06; Ga30 7.37 7.79 12.02; In97 7.86 8.55 15.12"}, {"state": "In in the top layer, and the Ga atom that it displaced as an adatom nearby", "formula": "Ga₄₀InN₄₀H₁₆", "forms_relaxed_by_dft": 5, "bonded_neighbours_Å": {"Ga97": "N4 2.03, In10 2.80, Ga6 2.87, Ga22 2.98", "In10": "N12 2.08, N7 2.13, N24 2.25, Ga97 2.80"}, "bader_charges_e": {"Ga97": 0.45, "In10": 1.25}, "moments_muB": {"cell": 1.0, "Ga97": 0.29, "In10": 0.25, "Ga6": 0.11}, "gap_eV": {"r²SCAN+rVV10": 0.94, "HSE06-D3(BJ)": 1.33}, "band_edges_from_the_vacuum_eV": {"r²SCAN+rVV10": {"highest_filled": -5.0, "lowest_empty": -4.07}, "HSE06-D3(BJ)": {"highest_filled": -5.1, "lowest_empty": -3.77}}, "dipole_e_Å": 0.22, "positions_Å": "N4 6.45 1.95 13.66; Ga6 10.21 2.71 13.55; N7 4.49 4.52 13.73; In10 6.47 5.25 13.99; N12 6.48 7.32 13.75; Ga22 7.37 2.62 11.98; N24 7.36 4.54 12.05; Ga97 7.70 2.92 14.93"}]}, "notes_on_the_results": {"doubts": ["As DFT relaxed the state “In as an adatom”, Ga2–In97 formed.", "As DFT relaxed the state “In in the top layer, and the Ga atom that it displaced as an adatom nearby”, Ga6–Ga97 formed."]}, "run_times": ["relaxations with the learned potential PET-MAD and D3(BJ), 2 runs (97 atoms): 120 to 133 s each on 8 vCPUs (AMD EPYC).", "r²SCAN+rVV10 relaxation in our DFT code, with the learned potential PET-MAD choosing the steps, 6 runs (97 atoms): 356 to 585 s each on 16 vCPUs (AMD EPYC, Intel Xeon).", "r²SCAN+rVV10 single point in our DFT code, with a search for lower electronic states, 6 runs (97 atoms): 112 to 323 s each on 16 vCPUs (AMD EPYC, Intel Xeon).", "rev-vdW-DF2 single point in our DFT code, with a search for lower electronic states, 2 runs (97 atoms): 149 to 196 s each on 16 vCPUs (AMD EPYC).", "RPBE single point in our DFT code, with a search for lower electronic states, 2 runs (97 atoms): 153 to 181 s each on 16 vCPUs (AMD EPYC, Intel Xeon).", "HSE06-D3(BJ) single point in our DFT code, with a search for lower electronic states, 2 runs (97 atoms): 18 to 19 s each on one H200."]}